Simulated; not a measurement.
{"formula": "La3Al4Ge6", "space_group": "P-3m1", "property": "Bader charges", "method": {"name": "r²SCAN, with Bader's analysis of the density", "program": "our DFT code", "known_error": "In our tests on over 100 crystals, our DFT code's and VASP's mean charges of an element differed by 0.01 e in the median, and by about 0.3 e at most, in perchlorates, where our DFT code's match a calculation with all the electrons."}, "notes": ["Sites are numbered by element in the order of the structure's list, and are given only where an element's atoms differ by 0.05 e or more.", "A Bader charge is not an oxidation state: in a salt it's usually smaller, and in an alloy it also counts how the atoms share the space.", "Our own script averages the atoms' charges, and gives any maximum of the density on a bond between two like atoms of a non-metal or metalloid to those atoms.", "Electrons between the atoms, as in an electride, count as an atom's unless the density has a maximum there."], "structure": {"cell": {"a": 4.308, "c": 18.486}, "sites": [["La", "1a", 0, 0, 0], ["La", "2c", 0, 0, 0.3844], ["Al", "2d", "1/3", "2/3", 0.1385], ["Al", "2d", "1/3", "2/3", 0.7585], ["Ge", "2d", "1/3", "2/3", 0.2776], ["Ge", "2d", "1/3", "2/3", 0.5087], ["Ge", "2d", "1/3", "2/3", 0.8964]], "relaxed_in": "r²SCAN", "starting_structure": "a guess, made by putting other elements into another crystal's structure, and relaxing or resizing it with learned potentials"}, "values": {"mean_charges_e": {"La": 1.46, "Al": 1.64, "Ge": -1.83}, "charges_of_unlike_sites_e": {"Ge1": -2.32, "Ge2": -0.78, "Ge3": -2.38}, "mean_basin_volumes_Å3": {"La": 23.5, "Al": 10.2, "Ge": 31.0}}, "ground_state": {"method": "r²SCAN", "program": "our DFT code", "energy_above_hull_meV_per_atom": 3, "magnetic_order": "none"}, "run_times": {"this_property": ["Our DFT code, r²SCAN single point with Bader charges (13 atoms, 441 k-points): 13 s on 16 vCPUs (AMD EPYC)."]}}